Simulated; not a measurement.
{"series": "Adsorption of pyridine on fluorinated crystalline oxides", "what_changes": "the oxide", "about": "These values are gathered from the members' own records, and the series may have further members that aren't given here. A pair of members is compared in the methods that have both. The methods disagree on it if two put it in opposite orders, each by more than any stated margin, and it's otherwise too close to tell if one is within that margin. Signs are counted likewise. A percentage is null where the mean size is within the margin. Agreement between methods doesn't show that they're right.", "quantities": [{"quantity": "adsorption energy, in eV", "methods_and_checks": ["Plane-wave PAW DFT, with one adsorbate in a periodic slab's cell. A learned potential proposed the poses, r²SCAN+rVV10 relaxed the best, and the other functionals took its lowest structure, which they relaxed again on metals and left as it was elsewhere, so another form may be lower in them. Each value is for the lowest structure found in which the adsorbate stays whole, counted from the clean slab and the free adsorbate, and is negative for binding. A member that reacted in every start, or in effect in its lowest structure, is missing. Reactions weren't searched for and no barrier was calculated, so a member with no remark on a lower product may be only metastable too. Members can also differ in their cell, as each one's coverage shows, and unlike surfaces in their slab's thickness and in how fully they're ended."], "members": [{"member": "fluorinated α-Al₂O₃(0001), with 15.3 bridging F per nm²", "note": "0.7 per nm²; no bond to the surface; its class is unchecked against measurements", "r²SCAN+rVV10": -0.39, "rev-vdW-DF2": -0.33, "RPBE-D3": -0.36, "HSE06-D3": -0.45, "ωB97M-V": -0.42}, {"member": "α-cristobalite SiO₂(101) with 4.9 F per nm²", "note": "0.6 per nm²; N bonded to the surface's Si at 2.11 Å; its class is unchecked against measurements", "r²SCAN+rVV10": -0.62, "rev-vdW-DF2": -0.55, "RPBE-D3": -0.43, "HSE06-D3": -0.58, "ωB97M-V": -0.62}, {"member": "fluorinated anatase TiO₂(101), with 5.2 terminal F and 5.2 bridging F per nm²", "note": "0.9 per nm²; N bonded to the surface's Ti at 2.28 Å; its class is unchecked against measurements", "r²SCAN+rVV10": -0.83, "rev-vdW-DF2": -0.69, "RPBE-D3": -0.66, "HSE06-D3": -0.72, "ωB97M-V": -0.77}, {"member": "fluorinated wurtzite ZnO(10-10), with 11.9 F per nm²", "note": "0.7 per nm²; N bonded to the surface's Zn at 2.00 Å, with 1 Zn–O bond of the slab opened; counted from a metastable form of the clean slab; its class is unchecked against measurements", "r²SCAN+rVV10": -1.53, "rev-vdW-DF2": -1.46, "RPBE-D3": -1.39, "HSE06-D3": -1.54, "ωB97M-V": -1.53}, {"member": "fluorinated β-Ga₂O₃(010), with 2.9 terminal F and 8.7 bridging F per nm²", "note": "0.7 per nm²; N bonded to the surface's Ga at 2.00 Å; counted from a metastable form of the clean slab; its class is unchecked against measurements", "r²SCAN+rVV10": -2.16, "rev-vdW-DF2": -1.94, "RPBE-D3": -1.74, "HSE06-D3": -2.07, "ωB97M-V": -2.12}, {"member": "fluorinated rutile GeO₂(110), with 5.6 terminal F and 5.6 bridging F per nm²", "note": "0.9 per nm²; no bond to the surface; its class is unchecked against measurements; its own record has a doubt", "r²SCAN+rVV10": -0.56, "rev-vdW-DF2": -0.56, "RPBE-D3": -0.52, "HSE06-D3": -0.54}, {"member": "fluorinated bixbyite Y₂O₃(111), with 3.1 bridging F per nm²", "note": "0.5 per nm²; N bonded to the surface's Y at 2.66 Å; its class is unchecked against measurements", "r²SCAN+rVV10": -1.36, "rev-vdW-DF2": -1.19, "RPBE-D3": -1.18, "HSE06-D3": -1.48, "ωB97M-V": -1.42}, {"member": "fluorinated monoclinic ZrO₂(-111), with 18.0 F per nm²", "note": "0.8 per nm²; N bonded to the surface's Zr at 2.43 Å, with 1 Zr–F bond of the slab opened; counted from a metastable form of the clean slab; its class is unchecked against measurements", "r²SCAN+rVV10": -1.39, "rev-vdW-DF2": -1.2, "RPBE-D3": -1.04, "HSE06-D3": -1.46, "ωB97M-V": -1.43}, {"member": "fluorinated bixbyite In₂O₃(111), with 3.4 bridging F per nm²", "note": "0.6 per nm²; N bonded to the surface's In at 2.42 Å; its class is unchecked against measurements", "r²SCAN+rVV10": -1.51, "rev-vdW-DF2": -1.26, "RPBE-D3": -1.17, "HSE06-D3": -1.49, "ωB97M-V": -1.53}, {"member": "fluorinated rutile SnO₂(110), with 4.7 terminal F and 4.7 bridging F per nm²", "note": "0.8 per nm²; N bonded to the surface's Sn at 2.28 Å; its class is unchecked against measurements", "r²SCAN+rVV10": -1.25, "rev-vdW-DF2": -1.08, "RPBE-D3": -0.86, "HSE06-D3": -1.2, "ωB97M-V": -1.24}, {"member": "fluorinated hexagonal La₂O₃(0001), with 15.0 F per nm²", "note": "0.8 per nm²; N bonded to the surface's La at 2.65 Å; counted from a metastable form of the clean slab; its class is unchecked against measurements", "r²SCAN+rVV10": -1.05, "rev-vdW-DF2": -0.95, "RPBE-D3": -0.91, "HSE06-D3": -1.11, "ωB97M-V": -1.06}, {"member": "fluorinated monoclinic HfO₂(-111), with 18.3 F per nm²", "note": "0.8 per nm²; N bonded to the surface's Hf at 2.40 Å, with 1 Hf–F bond of the slab opened; counted from a metastable form of the clean slab; its class is unchecked against measurements", "r²SCAN+rVV10": -1.45, "rev-vdW-DF2": -1.21, "RPBE-D3": -1.06, "HSE06-D3": -1.49, "ωB97M-V": -1.45}], "agreement": {"margin": 0.05, "all methods": {"on_each_member's_sign": {"agree": 12, "disagree": 0}, "on_each_pair's_order": {"agree": 56, "disagree": 2, "too_close_to_tell": 8}}, "rev-vdW-DF2 against r²SCAN+rVV10": {"on_each_member's_sign": {"agree": 12, "disagree": 0}, "on_each_pair's_order": {"agree": 60, "disagree": 0, "too_close_to_tell": 6}, "mean_difference": 0.14, "mean_absolute_difference_as_percent_of_the_mean_size": 11.9, "mean_absolute_difference_in_changes_between_members_as_percent_of_their_mean_size": 16.2}, "RPBE-D3 against r²SCAN+rVV10": {"on_each_member's_sign": {"agree": 12, "disagree": 0}, "on_each_pair's_order": {"agree": 59, "disagree": 2, "too_close_to_tell": 5}, "mean_difference": 0.232, "mean_absolute_difference_as_percent_of_the_mean_size": 19.7, "mean_absolute_difference_in_changes_between_members_as_percent_of_their_mean_size": 27.8}, "HSE06-D3 against r²SCAN+rVV10": {"on_each_member's_sign": {"agree": 12, "disagree": 0}, "on_each_pair's_order": {"agree": 57, "disagree": 0, "too_close_to_tell": 9}, "mean_difference": -0.0025, "mean_absolute_difference_as_percent_of_the_mean_size": 4.9, "mean_absolute_difference_in_changes_between_members_as_percent_of_their_mean_size": 14.1}, "ωB97M-V against r²SCAN+rVV10": {"on_each_member's_sign": {"agree": 11, "disagree": 0}, "on_each_pair's_order": {"agree": 51, "disagree": 0, "too_close_to_tell": 4}, "mean_difference": -0.00455, "mean_absolute_difference_as_percent_of_the_mean_size": 2.0, "mean_absolute_difference_in_changes_between_members_as_percent_of_their_mean_size": 7.0}}}]}